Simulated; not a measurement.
{"formula": "Ba7Ir(BO3)6", "space_group": "R-3", "property": "phonon spectrum", "method": {"name": "harmonic phonons by finite displacements in r²SCAN", "program": "The DFT code for the forces and phonopy 4.13 for the interpolation, with our own scripts for the force constants and sums", "known_error": "In our tests of r²SCAN on magnetic insulators, mostly with a U, the highest optical frequency at Γ, without any longitudinal shift, was typically 1% from the measured one and at worst 35% (17 crystals), and the entropy, which lacks the spins' part, up to 22% too low (4)."}, "notes": ["The force constants are from frozen waves at 8 distinct wavevectors, on a superlattice that is at least 16 Å across.", "Its magnetic state has less symmetry than its space group, as has any distortion that comes with it, which can split modes, and where it makes two kinds of one named point, the softer is listed.", "The LO–TO splitting is from Born charges and ε∞ found by perturbation theory with PBEsol+U, on the crystal as relaxed in PBEsol+U, with a U of 2.5 eV on Ir, so the longitudinal modes and the highest frequency are less sure than the rest.", "The optical frequencies at Γ are without the shift of the longitudinal modes.", "The sums over the modes are given whether or not the crystal survives to each temperature, and leave out anharmonicity, thermal expansion and the spins' part.", "An instability between the calculated wavevectors could be missed, as could a weak one to a uniform strain.", "The Debye temperature is that of a Debye spectrum with the same mean frequency, and can lie far from the usual one, which rests on the sound waves.", "The dispersion's lines are in the reciprocal axes of the conventional cell, and run from Γ up to the wave that doubles the primitive cell. A point with * is interpolated, which is least sure for the lowest branches, and can make a real mode imaginary. At ζ = 0 the longitudinal modes have their shift for that direction. The moments make some equivalent directions unlike. Each line is only one of those, and its indices don't say which. Only the lowest and the highest modes are listed, and … stands for the rest.", "Wavevectors q are in the reciprocal axes of the conventional cell. After ≡ comes the shortest equivalent one.", "The values leave out spin–orbit coupling.", "The remaining notes are on the crystal's structure and ground state.", "The magnetic orders were compared without spin–orbit coupling, which is strong on Ir, and can change which is lowest.", "r²SCAN can choose the wrong magnetic order, or give one to a crystal that really has none."], "caution": "The crystal's structure or ground state is in some doubt; see the notes after the results.", "values": {"has_imaginary_modes": false, "highest_frequency_cm-1": 1352, "optical_frequencies_at_gamma_cm-1": [60, 63, 66, 67, 69, 72, 80, 81, 83, 90, 98, 98, 99, 107, 109, 123, 124, 128, 130, 134, 139, 151, 157, 159, 165, 168, 176, 180, 187, 192, 193, 198, 200, 206, 228, 237, 240, 249, 251, 253, 256, 260, 261, 269, 270, 271, 272, 287, 294, 298, 311, 314, 324, 328, 346, 357, 370, 541, 552, 562, 571, 585, 591, 608, 611, 615, 623, 624, 633, 734, 736, 740, 740, 745, 752, 901, 906, 907, 913, 915, 924, 1109, 1110, 1130, 1142, 1155, 1215, 1291, 1299, 1312, 1320, 1324, 1327], "highest_longitudinal_frequency_at_gamma_cm-1": 1351, "frequencies_at_zone_boundary_cm-1": {"q = (1/2, 0, 1/2)": [43, 46, 48, 53, 60, 65, 66, 68, 74, 79, 81, 83, 88, 95, 99, 107, 108, 113, 116, 119, 122, 126, 133, 135, 152, 161, 162, 163, 171, 175, 177, 185, 190, 199, 202, 203, 208, 224, 236, 242, 248, 255, 256, 257, 262, 267, 268, 270, 271, 283, 298, 299, 300, 311, 318, 323, 345, 350, 357, 372, 541, 554, 562, 571, 585, 593, 610, 612, 615, 620, 625, 634, 734, 735, 742, 742, 747, 751, 903, 906, 908, 914, 916, 924, 1111, 1124, 1127, 1158, 1159, 1236, 1293, 1296, 1310, 1326, 1330, 1347], "q = (0, 1/2, 1) ≡ (1/2, 1/2, 0)": [47, 50, 51, 54, 55, 63, 71, 71, 76, 77, 79, 86, 86, 95, 95, 99, 106, 108, 111, 120, 126, 127, 133, 142, 146, 152, 161, 168, 170, 173, 183, 187, 190, 193, 200, 206, 218, 228, 241, 249, 251, 253, 258, 258, 259, 270, 273, 276, 282, 284, 288, 290, 298, 310, 314, 324, 332, 353, 366, 370, 544, 552, 559, 575, 586, 592, 608, 613, 614, 622, 628, 630, 728, 737, 740, 748, 749, 751, 904, 904, 909, 914, 916, 924, 1115, 1117, 1123, 1148, 1149, 1240, 1283, 1299, 1311, 1318, 1346, 1348], "q = (0, 0, 3/2) ≡ (0, 1, 1/2)": [49, 50, 51, 52, 62, 64, 71, 71, 73, 74, 78, 78, 90, 92, 99, 100, 102, 108, 109, 116, 123, 125, 134, 150, 151, 154, 162, 162, 165, 169, 183, 188, 191, 196, 197, 208, 213, 228, 235, 239, 252, 255, 255, 263, 266, 275, 277, 279, 282, 282, 287, 296, 300, 301, 308, 314, 349, 350, 358, 370, 541, 557, 560, 574, 589, 593, 607, 611, 612, 620, 629, 631, 728, 734, 740, 748, 750, 752, 904, 905, 911, 913, 916, 924, 1114, 1120, 1124, 1147, 1153, 1236, 1289, 1291, 1311, 1323, 1340, 1352]}, "dispersion_cm-1": {"(ζ, 0, 0)": {"ζ = 0": [0, 0, 0, 61, 64, 66, 67, 69, 72, 80, 81, 83, 90, 98, 98, 99, 107, "…", 1299, 1320, 1324, 1326, 1351], "ζ = 3/4*": [47, 47, 54, 58, 63, 66, 67, 69, 74, 76, 76, 83, 89, 90, 95, "…", 1297, 1311, 1323, 1338, 1351], "ζ = 3/2": [48, 50, 52, 55, 56, 64, 70, 72, 76, 78, 81, 84, 87, 95, 97, "…", 1299, 1311, 1325, 1334, 1348]}, "(ζ, ζ, 0)": {"ζ = 0": [0, 0, 0, 62, 63, 66, 67, 69, 72, 80, 81, 83, 90, 98, 98, 99, 107, "…", 1300, 1320, 1322, 1324, 1347], "ζ = 1/3*": [35, 37, 53, 57, 62, 66, 70, 71, 73, 77, 83, 83, 84, 90, 94, "…", 1301, 1309, 1325, 1335, 1348], "ζ = 1/2": [47, 49, 50, 52, 56, 63, 72, 72, 76, 78, 79, 84, 87, 95, 95, "…", 1300, 1308, 1326, 1337, 1348]}, "(0, 0, ζ)": {"ζ = 0": [0, 0, 0, 60, 63, 67, 69, 69, 72, 80, 81, 83, 91, 98, 98, 99, 107, "…", 1299, 1312, 1320, 1324, 1331], "ζ = 3/4*": [49, 50, 56, 58, 60, 61, 61, 65, 67, 81, 84, 85, 90, 91, 106, "…", 1301, 1310, 1324, 1335, 1343], "ζ = 3/2": [49, 50, 51, 52, 62, 64, 71, 71, 73, 74, 78, 79, 90, 92, 99, "…", 1291, 1311, 1323, 1340, 1352]}}, "density_of_states": {"bin_width_cm-1": 100, "percent_of_modes": [16, 20, 19, 8, 0, 6, 6, 6, 0, 6, 0, 5, 3, 5]}, "mean_frequency_cm-1": 447, "mean_frequency_by_element_cm-1": {"Ba": 100, "Ir": 183, "B": 874, "O": 454}, "debye_temperature_of_the_mean_frequency_K": 858, "widest_gap_cm-1": 183, "branch_groups": [{"branches": 60, "range_cm-1": [0, 383], "kinetic_energy_percent": {"O": 54, "Ba": 35}}, {"branches": 1, "range_cm-1": [540, 544], "kinetic_energy_percent": {"O": 93}}, {"branches": 2, "range_cm-1": [552, 565], "kinetic_energy_percent": {"O": 93}}, {"branches": 1, "range_cm-1": [571, 576], "kinetic_energy_percent": {"O": 93}}, {"branches": 2, "range_cm-1": [584, 594], "kinetic_energy_percent": {"O": 93}}, {"branches": 6, "range_cm-1": [606, 635], "kinetic_energy_percent": {"O": 87, "B": 12}}, {"branches": 6, "range_cm-1": [728, 752], "kinetic_energy_percent": {"B": 78, "O": 22}}, {"branches": 5, "range_cm-1": [901, 916], "kinetic_energy_percent": {"O": 97}}, {"branches": 1, "range_cm-1": [923, 925], "kinetic_energy_percent": {"O": 100}}, {"branches": 6, "range_cm-1": [1108, 1242], "kinetic_energy_percent": {"B": 70, "O": 30}}, {"branches": 6, "range_cm-1": [1283, 1352], "kinetic_energy_percent": {"B": 74, "O": 26}}], "zero_point_energy_meV_per_atom": 83.2, "vibrational_free_energy_meV_per_atom": {"50 K": 83, "100 K": 80, "200 K": 69, "298 K": 50, "600 K": -41, "1000 K": -213}, "vibrational_entropy_J_per_K_mol_atoms": {"50 K": 2.5, "100 K": 7.1, "200 K": 15.3, "298 K": 21.6, "600 K": 35.3, "1000 K": 47.0}, "isochoric_heat_capacity_J_per_K_mol_atoms": {"50 K": 4.4, "100 K": 9.2, "200 K": 14.3, "298 K": 17.3, "600 K": 21.8, "1000 K": 23.6}, "isochoric_specific_heat_at_298_K_J_per_g_K": 0.368, "mean_on_site_force_constant_N_per_m": {"Ba": 106, "Ir": 580, "B": 586, "O": 288}, "rms_displacement_along_one_axis_at_298_K_Å": {"Ba": 0.099, "Ir": 0.069, "B": 0.088, "O": 0.105}, "rms_displacement_along_one_axis_at_0_K_Å": {"Ba": 0.039, "Ir": 0.028, "B": 0.054, "O": 0.061}, "rms_displacement_by_axis_at_298_K_Å": {"Ba": {"c": 0.096, "perpendicular to c": 0.1}, "Ir": {"c": 0.061, "perpendicular to c": 0.072}, "B": {"c": 0.084, "perpendicular to c": 0.09}, "O": {"c": 0.099, "perpendicular to c": 0.108}}}, "structure": {"cell": {"a": 13.067, "c": 9.532}, "sites": [["Ba", "3a", 0, 0, 0], ["Ba", "18f", 0.0361, 0.4679, 0.3002], ["Ir", "3b", 0, 0, 0.5], ["B", "18f", 0.0569, 0.1887, 0.2544], ["O", "18f", 0.0084, 0.2534, 0.2052], ["O", "18f", 0.03, 0.1478, 0.3949], ["O", "18f", 0.0354, 0.8659, 0.1785]], "relaxed_in": "r²SCAN", "starting_structure": "a guess, made by putting other elements into another crystal's structure, and relaxing or resizing it with learned potentials"}, "ground_state": {"method": "r²SCAN", "program": "dft", "energy_above_hull_meV_per_atom": 2, "magnetic_order": "ferromagnetic", "kind_of_order_is_decided_in_this_method": false}, "notes_on_the_results": {"notes": ["The zone's boundary is listed only where a wave doubles the cell. The softest mode there has 67% of its kinetic energy on Ba, 16% on Ir and 14% on O. Ba moves furthest.", "The forces are those of its calculated ferromagnetic order at 0 K.", "The remaining notes are on the crystal's structure and ground state.", "The magnetic order is undecided, since the lowest states are too close to rank with confidence. The spins lie 8.1 Å or more apart and hardly couple, so they would be paramagnetic at all but the lowest temperatures.", "A distortion to a lower symmetry strains the crystal by up to 0.7% and shifts atoms by up to 0.06 Å, which is averaged out in the structure that is given.", "Without a U, the gap in r²SCAN of a compound with moments on an open d shell can be several times too narrow."]}, "run_times": {"this_property": ["r²SCAN single point, 448 runs (spin-polarised): from 94 s (32 atoms, 6×6×6 k-mesh) to 14 min (64 atoms, 108 k-points) on 16 vCPUs, summing to 29 h.", "PBEsol+U single point, 3 runs (32 atoms, spin-polarised): from 10 s (3×3×3 k-mesh) to 45 s (128 k-points) on 16 vCPUs (AMD EPYC), summing to 66 s.", "PBEsol+U search for the lowest filling of the orbitals (32 atoms, 8 k-points, spin-polarised, light settings): 1.7 min on 4 vCPUs (AMD EPYC).", "PBEsol+U relaxation, 2 runs (32 atoms, spin-polarised): 42 s (96 k-points, 2 steps) and 68 s (48 k-points, 9 steps) on 16 vCPUs (AMD EPYC).", "PBEsol+U single point with band energies, 2 runs (32 atoms, 96 k-points, spin-polarised): 39 s (bands at 38 k-points) and 1.9 min (bands at 179 k-points) on 16 vCPUs (AMD EPYC).", "PBEsol+U DFPT permittivity and Born charges with their ground state (32 atoms, 4×4×4 k-mesh, further k-points of its own for the field's response, spin-polarised): 3.4 min on 16 vCPUs (AMD EPYC).", "phonopy, phonon spectrum and thermal properties from given force constants (32 atoms): 18 s on 4 vCPUs (AMD EPYC).", "phonopy, phonon density of states from given force constants (32 atoms): 8 s on 4 vCPUs (AMD EPYC).", "phonopy, phonon dispersion from given force constants (32 atoms): 2 s on 4 vCPUs (AMD EPYC).", "Together these used 471 vCPU-hours."]}}